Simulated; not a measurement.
{"series": "Diffusion of Zr in place of Ni, with one Ni vacancy, along grain boundaries of NiAl (CsCl type)", "what_changes": "the boundary", "about": "These values are gathered from the members' own records, and the series may have further members that aren't given here. A pair of members is compared in the methods that have both. The methods disagree on it if two put it in opposite orders, each by more than any stated margin, and it's otherwise too close to tell if one is within that margin. Signs are counted likewise. A percentage is null where the mean size is within the margin. Agreement between methods doesn't show that they're right.", "quantities": [{"quantity": "migration barrier in the easiest direction, in eV", "methods_and_checks": ["r²SCAN forms and saddles in the DFT code, from a learned potential's search, with the other methods as single points on those structures, scaled to their own lattices. They're at 0 K, with one defect in a small periodic cell. Each migration barrier counts from the lowest state in its own cell, so a boundary that binds the mover can have a higher one than the crystal and still carry more. A migration barrier leaves out the cost of forming the defect. Antisites weren't sought beside a guest, while one of the host's own defects stands for any small group that was found with that atom less or more. Too few measurements could be compared to pass or fail our migration barriers in conducting compounds. The mean error of r²SCAN was 1.56 eV for 3 loosely measured activation energies of guests in films of TiN (205% of their size, with all of ours too high). Such measurements disagree widely, and a film may have open gaps between its grains."], "members": [{"member": "Σ3 (112)[1-10] symmetric tilt boundary", "note": "For Zr in place of Ni, with one Ni vacancy, at the boundary: in this narrow cell it can travel through its periodic image, by a closed row of displaced atoms or by leaving a part of itself behind, which is no lone defect's route. Such forms, and the hops whose proposed paths do so, were set aside. ", "r²SCAN": 2.97, "PBEsol": 2.8, "RPBE": 2.52}, {"member": "Σ3 (111)[1-10] symmetric tilt boundary", "note": "At the boundary its lowest form is Al on Ni, Zr on Al and an empty site of Ni, which in r²SCAN is 1.77 eV under the lowest listed one with no antisite. For Zr in place of Ni, with one Ni vacancy, at the boundary: its lowest form has an atom on another element's site, and might come apart. Such forms weren't sought systematically, so other cells may have one that was missed. In r²SCAN, at the relaxations' settings, it lies 0.87 eV under the lowest relaxed form with none, from which its barriers would be that much lower. The relaxed hops of its routes don't pass that form, so its barriers assume equilibrium between the forms, and leaving it may take more. For Zr in place of Ni, with one Ni vacancy, at the boundary: its route along [1-10] passes a form with an atom on another element's site, and such routes weren't sought systematically. At the boundary a lone Ni vacancy's lowest route passes through antisites in r²SCAN. Those weren't sought systematically beside the guest, so the guest's barrier may be too high, and its values don't compare with that vacancy's.", "r²SCAN": 3.24, "PBEsol": 3.11, "RPBE": 2.71}, {"member": "Σ5 (310)[001] symmetric tilt boundary", "note": "At the boundary a lone Ni vacancy's lowest route passes through antisites in r²SCAN. Those weren't sought systematically beside the guest, so the guest's barrier may be too high, and its values don't compare with that vacancy's.", "r²SCAN": 2.48, "PBEsol": 2.36, "RPBE": 2.14}], "agreement": {"margin": 0.05, "all methods": {"on_each_member's_sign": {"agree": 3, "disagree": 0}, "on_each_pair's_order": {"agree": 3, "disagree": 0}}, "PBEsol against r²SCAN": {"on_each_member's_sign": {"agree": 3, "disagree": 0}, "on_each_pair's_order": {"agree": 3, "disagree": 0}, "mean_difference": -0.14, "mean_absolute_difference_as_percent_of_the_mean_size": 4.8, "mean_absolute_difference_in_changes_between_members_as_percent_of_their_mean_size": 6.6}, "RPBE against r²SCAN": {"on_each_member's_sign": {"agree": 3, "disagree": 0}, "on_each_pair's_order": {"agree": 3, "disagree": 0}, "mean_difference": -0.44, "mean_absolute_difference_as_percent_of_the_mean_size": 15.2, "mean_absolute_difference_in_changes_between_members_as_percent_of_their_mean_size": 25.0}}}, {"quantity": "segregation energy of the lowest state, in eV (negative where it's bound)"}, {"quantity": "migration barrier in the easiest direction less the perfect crystal's, in eV", "methods_and_checks": ["r²SCAN forms and saddles in the DFT code, from a learned potential's search, with the other methods as single points on those structures, scaled to their own lattices. They're at 0 K, with one defect in a small periodic cell. Each migration barrier counts from the lowest state in its own cell, so a boundary that binds the mover can have a higher one than the crystal and still carry more. A migration barrier leaves out the cost of forming the defect. Antisites weren't sought beside a guest, while one of the host's own defects stands for any small group that was found with that atom less or more. Too few measurements could be compared to pass or fail our migration barriers in conducting compounds. The mean error of r²SCAN was 1.56 eV for 3 loosely measured activation energies of guests in films of TiN (205% of their size, with all of ours too high). Such measurements disagree widely, and a film may have open gaps between its grains."]}, {"quantity": "activation energy of that mover's dilute flux in the easiest direction less the perfect crystal's, in eV (with the segregation energy counted)", "methods_and_checks": ["r²SCAN forms and saddles in the DFT code, from a learned potential's search, with the other methods as single points on those structures, scaled to their own lattices. They're at 0 K, with one defect in a small periodic cell. Each migration barrier counts from the lowest state in its own cell, so a boundary that binds the mover can have a higher one than the crystal and still carry more. A migration barrier leaves out the cost of forming the defect. Antisites weren't sought beside a guest, while one of the host's own defects stands for any small group that was found with that atom less or more. Too few measurements could be compared to pass or fail our migration barriers in conducting compounds. The mean error of r²SCAN was 1.56 eV for 3 loosely measured activation energies of guests in films of TiN (205% of their size, with all of ours too high). Such measurements disagree widely, and a film may have open gaps between its grains. "]}]}